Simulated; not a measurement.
{"formula": "Pa2NiC2", "space_group": "I4/mmm", "property": "plasma frequency and Fermi velocity", "method": {"name": "r²SCAN", "program": "The DFT code and BoltzTraP2 26.3.1", "known_error": "In our tests on 28 metals, its plasma frequencies missed the measured ones by 13% in the median and were mostly too high, most of all in the magnets Fe and FeSn, at 1.7 and 2.6 times the measured."}, "notes": ["BoltzTraP2 interpolated the bands from 244 irreducible k-points. The sums over the Fermi surface are at 300 K, without spin–orbit coupling. The plasma frequency is Drude's, unscreened. All electrons are taken to have one mean free path λ, which isn't calculated. Correlations that make electrons heavier are left out.", "In reality an actinide's 5f bands are much changed by spin–orbit coupling and by correlation, which are left out, so these figures are only a rough guide wherever those bands reach the Fermi level.", "The remaining notes are on the crystal's structure and ground state.", "Few compounds of Pa have been made, so a missing competing phase is likelier than usual.", "DFT can miss strong correlation in the 5f bands of protactinium, so the real states at the Fermi level may be quite different."], "values": {"plasma_frequency_eV": 3.33, "rms_fermi_velocity_1e5_m_per_s": 3.75, "resistivity_times_mean_free_path_1e-16_ohm_m2": 17.9, "lowest_plasma_frequency_eV": 2.09, "highest_plasma_frequency_eV": 3.8, "resistivity_times_mean_free_path_along_best_axis_1e-16_ohm_m2": 14.6, "resistivity_times_mean_free_path_along_worst_axis_1e-16_ohm_m2": 33.2}, "structure": {"cell": {"a": 3.588, "c": 11.923}, "sites": [["Pa", "4e", 0, 0, 0.3554], ["Ni", "2a", 0, 0, 0], ["C", "4e", 0, 0, 0.1621]], "relaxed_in": "r²SCAN", "starting_structure": "a guess, made by putting other elements into another crystal's structure, and relaxing or resizing it with learned potentials"}, "ground_state": {"method": "r²SCAN", "program": "dft", "energy_above_hull_meV_per_atom": 0, "magnetic_order": "none"}, "notes_on_the_results": {"notes": ["The plasma frequency is 3.80 eV in the ab plane and 2.09 along c, with a root mean square of 3.33. On their own k-mesh, these sums have 0.46 states per eV and atom at the Fermi level.", "The resistivity times λ is 14.6 × 10⁻¹⁶ Ω m² in the ab plane and 33.2 along c, with a harmonic mean of 17.9."]}, "run_times": {"this_property": ["r²SCAN single point with band energies, 3 runs (5 atoms, 576 k-points): from 13 s (bands at 100 k-points) to 17 s (bands at 320 k-points) on 4 vCPUs (Intel Xeon), summing to 45 s.", "BoltzTraP2, band interpolation and Boltzmann transport, 2 runs (5 atoms): 4 s (3 bands, 100 irreducible k-points) and 4 s (4 bands, 244 irreducible k-points) on 4 vCPUs (AMD EPYC).", "Together these used 3.5 vCPU-minutes."]}}